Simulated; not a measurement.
{"formula": "Mg3Ta2O8", "space_group": "Cmce", "property": "orbital make-up of the electronic states", "method": {"name": "r²SCAN, with Löwdin's projections of the states", "program": "our DFT code", "known_error": "In our tests on 61 crystals, our DFT code and VASP agreed within 0.05 eV on a centre and 1 point on a share nine times in ten, but another choice of orbitals often changes a share by 10 to 60% of itself, and typically moves a centre by 0.1 eV, or by 0.3 for an early metal's d and 0.7 for a metal's p."}, "notes": ["Our DFT code projects the states on free atoms' orbitals, made orthogonal by Löwdin's method, and our own script averages over energy, so counts and shares are approximate.", "A shell's centre is the mean energy of the middle 80% of its filled states, over all its element's atoms, and its marks are the means around their 10% and 90% points. Its count includes its share of the bonds, so a formally empty shell has one too.", "What a shell has below the lowest energy that is counted, as in the 2s bands of N, O and F, is left out, so its count can be short.", "Energies are from the valence-band top, and states are counted down to −12 eV. A shell may have gaps between its marks, so its centre is a mean and needn't be a level. Weight in a distant band can pull a mark far out, and the centre too.", "The shares of the highest filled and the lowest empty state are means over any states that are degenerate with them. Those within 0.3 eV can differ, since a flatter band nearby can outweigh that state.", "These states are calculated without spin–orbit coupling, which would split Ta 5d.", "The remaining notes are on the crystal's structure and ground state.", "In a wide-gap oxide of Ti, V, Nb, Ta, Mo or W, the gap in r²SCAN is typically 0 to 15% below the measured edge of absorption, by our tests."], "caution": "Some of these results are doubtful; see the notes after them.", "structure": {"cell": {"a": 6.126, "b": 11.873, "c": 8.571}, "sites": [["Mg", "4a", 0, 0, 0], ["Mg", "8e", 0.25, 0.1309, 0.25], ["Ta", "8f", 0, 0.1246, 0.6175], ["O", "8f", 0, 0.0003, 0.2428], ["O", "8f", 0, 0.2431, 0.232], ["O", "16g", 0.2421, 0.116, 0.4913]], "relaxed_in": "r²SCAN", "starting_structure": "a guess, made by putting other elements into another crystal's structure, and relaxing or resizing it with learned potentials"}, "values": {"filled_shells": {"Ta 5d": {"electrons_per_atom": 2.5, "centre_eV": -3.11, "lower_mark_eV": -4.2, "upper_mark_eV": -1.7}, "O 2p": {"electrons_per_atom": 5.1, "centre_eV": -2.03, "lower_mark_eV": -3.9, "upper_mark_eV": -0.5}}, "shares_within_0.3_eV_of_the_valence_band_top_percent": {"O 2p": 96, "Ta 5d": 2, "the rest": 2}, "shares_within_0.3_eV_of_the_conduction_band_bottom_percent": {"Ta 5d": 18, "O 2p": 7, "the rest": 74}, "shares_of_the_highest_filled_state_percent": {"O 2p": 97, "Ta 5d": 2, "the rest": 2}, "shares_of_the_lowest_empty_state_percent": {"Ta 5d": 5, "O 2p": 2, "the rest": 93}}, "ground_state": {"method": "r²SCAN", "program": "our DFT code", "energy_above_hull_meV_per_atom": 77, "magnetic_order": "none"}, "notes_on_the_results": {"notes": ["The rest of the states lies in shells that aren't named, such as most elements' outer s, or in no orbital, as between the atoms. At the conduction-band bottom it is so large that the named shells are a poor description. Most metals' empty p shells aren't projected on, so their neighbours' counts and shares take in part of that weight.", "The remaining notes are on the crystal's structure and ground state.", "Another structure of this formula, one built by analogy with a form of Zn₃Ta₂O₈, in space group C2/c, lies 20 meV per atom below the crystal."]}, "run_times": {"this_property": ["Our DFT code, r²SCAN single point with density of states (26 atoms, 75 k-points, 700-point k-mesh for the density of states): 31 s on 16 vCPUs (AMD EPYC)."]}}